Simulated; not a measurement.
{"formula": "La3SiN3Se2", "space_group": "R-3", "property": "band gap", "method": {"name": "HSE06, without phonons or spin–orbit coupling, but for the values that name the coupling", "program": "dft", "known_error": "In our tests on 150 semiconductors to which it gave 1 to 4 eV, HSE06 missed the measured gap by 0.3 eV on average, and was up to about 1 eV too narrow in ionic ones."}, "notes": ["HSE06's band edges were sought on its k-mesh, at points where the ground state's bands lie at or near their edges, and where its own levels pointed to a narrower gap. So a place that symmetry doesn't fix is usually taken from those bands, and is only rough.", "Coordinates of k are in the reciprocal axes of the conventional cell."], "values": {"band_gap_eV": 3.12, "gap_type": "indirect, but nearly direct", "valence_top_at": "near k = (0.17, 0.58, 0.08)", "conduction_bottom_at": "Γ", "least_direct_gap_eV": 3.13, "least_direct_gap_at": "Γ", "band_gap_with_spin_orbit_eV": 3.1}, "structure": {"cell": {"a": 19.208, "c": 10.622}, "sites": [["La", "18f", 0.0139, 0.1473, 0.1169], ["La", "18f", 0.0206, 0.2526, 0.8089], ["La", "18f", 0.0829, 0.8553, 0.5189], ["Si", "18f", 0.0076, 0.0932, 0.7026], ["N", "18f", 0.0073, 0.0914, 0.3292], ["N", "18f", 0.0094, 0.1188, 0.8648], ["N", "18f", 0.0191, 0.1784, 0.6278], ["Se", "18f", 0.042, 0.542, 0.6651], ["Se", "18f", 0.0406, 0.2887, 0.3079]], "relaxed_in": "r²SCAN", "starting_structure": "a guess, made by putting other elements into another crystal's structure, and relaxing or resizing it with learned potentials"}, "ground_state": {"method": "r²SCAN", "program": "dft", "energy_above_hull_meV_per_atom": 0, "band_gap_eV": 2.53, "magnetic_order": "none"}, "notes_on_the_results": {"notes": ["At their nearest, the two edges' k-points lie 0.26 Å⁻¹ apart.", "The gap with spin–orbit coupling is HSE06's, less the 0.02 eV that the coupling takes from the gap in r²SCAN on this structure."]}, "run_times": {"this_property": ["HSE06 single point with band energies (54 atoms, 5 k-points, bands at 4 k-points): 1.8 min on 32 vCPUs (Intel Xeon).", "r²SCAN+SOC single point with band energies (54 atoms, 3×3×3 k-mesh, with a search for the band edges over many further k-points): 3.7 min on 16 vCPUs (Intel Xeon).", "Together these used 1.9 vCPU-hours.", "Of these, the runs added for a study of the band edges with spin–orbit coupling (methods run: r²SCAN+SOC) used 59 vCPU-minutes.", "A calculation may also rest on runs that weren't added for it."]}}